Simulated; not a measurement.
{"formula": "Zr6MnAu", "space_group": "I4/mmm", "property": "magnetic ground state among collinear orders", "method": {"name": "r²SCAN", "program": "dft", "known_error": "On metals of V to Ni other than oxides and halides in our tests, it told rightly whether a magnet has a net moment or is an antiferromagnet in 82 of 96, made strong magnets' net moments 14% too large on average, and gave moments to 13 of 22 that have no magnetic order. Its competing phases and elements may have used any of our builds. Put on one zero, their energies agreed within 0.13 meV per atom in nine of ten, but about one magnetic run in fifty ended in another state."}, "notes": ["The moments are spins alone, and a site's is that within a sphere whose radius is about 0.4 of its atom's shortest bond.", "A label such as Zr2 counts that element's sites, in the structure's order.", "The values with spin–orbit coupling rest on a further run, with no atom moved and the spins started along c. All the others leave it out.", "Moments that are too large can reverse the polarisation's sign, as they do in iron.", "In our tests r²SCAN made most magnetic metals' net moments too large, a few by over half. A weak moment can be several times too large, and even a large one may not be real."], "caution": "Some of these results are doubtful; see the notes after them.", "structure": {"cell": {"a": 4.752, "c": 15.048}, "sites": [["Zr", "4e", 0, 0, 0.2466], ["Zr", "8g", 0, 0.5, 0.1136], ["Mn", "2a", 0, 0, 0], ["Au", "2b", 0, 0, 0.5]], "relaxed_in": "r²SCAN", "starting_structure": "a guess, made by putting other elements into a known structure and scaling its cell"}, "values": {"magnetic_order": "ferromagnetic", "kind_of_order_is_decided_in_this_method": false, "net_moment_μB_per_formula_unit": 2.4, "magnetisation_T": 0.16, "site_moments_μB": {"Zr2": -0.18, "Mn": 3.59}, "spin_polarisation_at_fermi_level_percent": -18, "with_spin_orbit": {"sizes_of_spin_moments_μB": {"Zr": {"from": 0.0, "to": 0.16}, "Mn": 3.59}, "net_spin_moment_μB_per_formula_unit": 2.48}, "without_it_on_the_same_k_points": {"sizes_of_spin_moments_μB": {"Zr": {"from": 0.01, "to": 0.17}, "Mn": 3.59}, "net_spin_moment_μB_per_formula_unit": 2.47}, "list_of_orders": [{"order": "parallel spins", "energy_meV_per_magnetic_atom": 0}, {"order": "spins opposed in none of the Mn–Mn pairs at 4.75 Å and half at 8.24 Å", "energy_meV_per_magnetic_atom": 8.9}, {"order": "spins opposed in none of the Mn–Mn pairs at 4.75 Å and all at 8.24 Å", "energy_meV_per_magnetic_atom": 16.1}, {"order": "spins opposed in all of the Mn–Mn pairs at 4.75 Å and half at 8.24 Å", "energy_meV_per_magnetic_atom": 17.7}]}, "ground_state": {"method": "r²SCAN", "program": "dft", "energy_above_hull_meV_per_atom": 114}, "notes_on_the_results": {"notes": ["By their coarse meshes of k-points, the list's energies can be several meV off.", "The polarisation is averaged over about 0.1 eV, and is negative since it favours the minority spin.", "The magnetic order is undecided, since the lowest states are too close to rank with confidence. One of them has opposed spins and no net moment, and the values are for another.", "This is the lowest state found from five collinear starts. The list's distances and energies, per Mn, are from rougher runs with fewer k-points, on the structure relaxed from parallel spins. With the two compared states relaxed and with the full k-points, the best other state lies 3.3 meV per Mn higher. The list leaves out further states, from +77 up."]}}